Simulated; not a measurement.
{"formula": "Ti2Pd3Au6", "space_group": "C2/m", "property": "orbital make-up of the electronic states", "method": {"name": "r²SCAN, with Löwdin's projections of the states", "program": "our DFT code", "known_error": "In our tests on 61 crystals, our DFT code and VASP agreed within 0.05 eV on a centre and 1 point on a share nine times in ten, but another choice of orbitals often changes a share by 10 to 60% of itself, and typically moves a centre by 0.1 eV, or by 0.3 for an early metal's d and 0.7 for a metal's p."}, "notes": ["Our DFT code projects the states on free atoms' orbitals, made orthogonal by Löwdin's method, and our own script averages over energy, so counts and shares are approximate.", "A shell's centre is the mean energy of the middle 80% of its filled states, over all its element's atoms, and its marks are the means around their 10% and 90% points. Its count includes its share of the bonds, so a formally empty shell has one too.", "Energies are from the Fermi level, and states are counted down to −12 eV, or −17 for Ti 3d. A shell may have gaps between its marks, so its centre is a mean and needn't be a level. Weight in a distant band can pull a mark far out, and the centre too.", "Densities of states are of both spins, and are converged to about 5%, except beside narrow peaks and in dips. Those at the Fermi level are averaged over about 0.1 eV, so beside a steep edge they take in its tail.", "The rest of the states lies in shells that aren't named, such as most elements' outer s, or in no orbital, as between the atoms. Most metals' empty p shells aren't projected on, so their neighbours' counts and shares take in part of that weight.", "These states are calculated without spin–orbit coupling, which would split Au 5d."], "structure": {"cell": {"a": 9.106, "b": 3.9, "c": 10.408, "beta": 105}, "sites": [["Ti", "4i", 0.187, 0, 0.2784], ["Pd", "2a", 0, 0, 0], ["Pd", "4i", 0.0961, 0, 0.6414], ["Au", "4i", 0.2761, 0, 0.904], ["Au", "4i", 0.3623, 0, 0.5463], ["Au", "4i", 0.4585, 0, 0.1842]], "relaxed_in": "r²SCAN", "starting_structure": "a guess, made by putting other elements into another crystal's structure, and relaxing or resizing it with learned potentials"}, "values": {"filled_shells": {"Ti 3d": {"electrons_per_atom": 2.8, "centre_eV": -2.41, "lower_mark_eV": -6.1, "upper_mark_eV": -0.3}, "Pd 4d": {"electrons_per_atom": 9.4, "centre_eV": -2.92, "lower_mark_eV": -5.5, "upper_mark_eV": -1.5}, "Au 5d": {"electrons_per_atom": 9.6, "centre_eV": -4.9, "lower_mark_eV": -6.5, "upper_mark_eV": -2.6}}, "states_at_the_fermi_level_per_eV_per_atom": 0.44, "mean_states_per_eV_per_atom_in_ranges_from_the_fermi_level": {"−1.5 to 0 eV": 0.52, "−0.3 to 0 eV": 0.44, "0 to 0.3 eV": 0.47, "0 to 1.5 eV": 0.88}, "shares_at_the_fermi_level_percent": {"Ti 3d": 52, "Pd 4d": 13, "Au 5d": 11, "the rest": 25}, "states_at_the_fermi_level_per_eV_per_atom_of_its_element": {"Ti 3d": 1.24, "Pd 4d": 0.21, "Au 5d": 0.086}}, "ground_state": {"method": "r²SCAN", "program": "our DFT code", "energy_above_hull_meV_per_atom": 0, "magnetic_order": "none"}, "notes_on_the_results": {"notes": ["Within 1.5 eV of the Fermi level the density of states, per eV and atom and averaged over about 0.1 eV, is highest (1.35) at +1.05 eV. Within 1.5 eV of the Fermi level it is lowest (0.43) at −0.10 eV."]}, "run_times": {"this_property": ["Our DFT code, r²SCAN single point with density of states (11 atoms, 400 k-points, 2,268-point k-mesh for the density of states): 49 s on 16 vCPUs (AMD EPYC)."]}}